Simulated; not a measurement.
{"material": "Fm-3m Ag(100) on P2₁/c TaON(11-1)", "family": "metals on semiconductors and insulators", "design": {"substrate": "TaON", "film": "Ag", "fit": 1}, "method": "One abrupt interface between two stoichiometric slabs in vacuum, at 0 K, with the film strained to the substrate. Indices are on the axes of each space group's standard setting. Each crystal was relaxed beforehand in r²SCAN+rVV10 in VASP. The learned potential PET-MAD ranked its faces and endings, and with D3 chose the arrangement, and but for magnetic metals and some other magnets set the film's thinning and inner displacements and each slab's far face, which DFT holds as they are. r²SCAN+rVV10 in our DFT code (PAW, 480 eV, dipole correction) relaxed up to 6 Å on each side of the interface, and the same atoms of each slab alone, for up to three pairs of endings. The values are those of the pair with the highest work of separation less the cost of its two cuts, which is the potential's less what the bare slabs gain in DFT. Band edges are those of the unstrained bulk crystals in HSE06, plus any spin–orbit shift from r²SCAN in VASP, lined up by the atoms' potentials in each slab's middle, and followed to the interface along any field there.", "check_against_measurements": {"summary": "The barriers were compared with published measurements on 249 pairs, whatever face was measured and with a pair's two barriers related by its measured gap, and were 0.45 eV off for electrons and 0.53 for holes (root mean square), with the largest misses on wide gaps. Their differences between two substrates under one metal beat predicting none, though for electrons only narrowly without the gaps of over 5 eV, but those between two metals on one substrate didn't: they were 0.44 eV off against 0.38, though 70% of those measured at 0.2 eV or more had the right sign. The works were compared with those of 62 pairs, mostly from liquid drops on ceramics or glass and then raised by 28% (the median by which the solid metals' calculated surface energies exceed their liquids' measured surface tensions), and were 0.76 J/m² too high on average, most of all on nitrides, SiC and diamond, and their differences were worse than predicting none (1.04 against 0.54 J/m²). The dipole is unchecked. Where two metals' barriers were calculated to differ by 0.65 eV or more, the measured difference was typically a third of that, so a ranking of metals is the calculation's, and may not hold in real contacts. The 25 electron barriers that were calculated at 0.6 eV or less, with 1.5 eV or more for holes, were 0.5 eV too low on average. About a fifth of the library was added after this comparison: most of its magnets, ordered alloys and semimetals, every crystal of over 24 atoms, and those with Pr, Nd or a noble gas. Eleven electron barriers with those metals, seven of them Cr's, were then 0.77 eV off, or 0.43 without Cr on BN, which was 2.2 eV too low. Three more were stopped unfinished.", "properties": {"electron barrier": {"bar": "missed, with an error in a change of substrate of 0.63 eV, against a bar of 0.40 and 1.31 for predicting no change", "least_change_taken_as_resolved": "0.65 eV"}, "hole barrier": {"bar": "missed, with an error in a change of substrate of 0.80 eV, against a bar of 0.40 and 1.71 for predicting no change", "least_change_taken_as_resolved": "0.8 eV"}}, "failed": {"a barrier's change between two metals on one substrate": "an error of 0.44 eV, against a bar of 0.40 and 0.38 for predicting no change", "work of separation": "an error in a change of 1.04 J/m², against a bar of 0.45 and 0.54 for predicting no change"}}, "known_limit": "Against measurements of liquid metals on crystals with a gap, this method's works of separation did worse than predicting no change. They are those of ideal, clean faces, and can be many times the measured ones, above all on diamond, SiC and nitrides.", "warnings": ["Nothing tests how far the two crystals would react in time, or whether this interface could be grown. Other faces, endings or oxygen contents can give very different values."], "caution": "Some of these results are doubtful; see the notes after them.", "substrate": {"formula": "TaON", "space_group": "P2_1/c", "lattice_lengths_A": [4.957, 5.031, 5.174], "face": "(11-1)", "cells_in_the_ending": 1, "outer_planes_before_relaxing": "O, N₂ at 0.4 Å, Ta₂O at 1.0 Å, Ta₂O at 1.4 Å", "on_the_relaxed_bare_face": "each element's outermost atom lies at a depth of 0.0 Å for O, 0.3 Å for N and 0.8 Å for Ta", "hse06_gap_eV": 3.08, "r2scan_rvv10_gap_without_spin_orbit_coupling_eV": 2.31, "spin_orbit_coupling_included": true, "bare_ionisation_energy_eV": 7.29, "bare_electron_affinity_eV": 4.21}, "film": {"formula": "Ag", "space_group": "Fm-3m", "lattice_lengths_A": [4.083, 4.083, 4.083], "face": "(100)", "cells_in_the_ending": 1, "outer_planes_before_relaxing": "Ag, Ag at 2.0 Å", "note": "The lattice lengths are the unstrained crystal's, and the bare levels the strained film's.", "bare_work_function_eV": 4.32}, "fit": "10 cells of Ag(100) on 2 of TaON(11-1), with [01-3] along [101], in 83.0 Å² and 204 atoms; the film is strained by +1.8% and −2.2% in the plane and +0.3% along its normal", "values": {"electron_barrier_eV": 0.22, "hole_barrier_eV": 2.86, "work_of_separation_J_per_m2": 0.94, "shortest_distance_across_A": 2.23, "interface_dipole_eV": -0.11}, "standard_errors": {"electron_barrier_eV": 0.2, "hole_barrier_eV": 0.2, "interface_dipole_eV": 0.2}, "definitions": {"electron_barrier_eV": "The substrate's conduction edge less the Fermi level.", "hole_barrier_eV": "The Fermi level less the substrate's valence edge.", "work_of_separation_J_per_m2": "The energy to part the interface into two relaxed slabs, with the film still strained.", "shortest_distance_across_A": "The shortest distance between an atom of the substrate and one of the film.", "interface_dipole_eV": "How far joining raises the film's levels against the substrate's, from where a common vacuum level puts them.", "standard_errors": "Rough allowances for tied endings, a field in a slab, charge in r²SCAN's bands or a semimetal's gap on the k-mesh. They aren't statistical, and leave out the method's own error."}, "search": ["the learned potential PET-MAD, with D3's dispersion, relaxed 32 placings, and has a work of separation of 1.12 J/m² for this one", "TaON ends, before relaxing and in one cell of its face, in O, N₂ at 0.4 Å, Ta₂O at 1.0 Å, Ta₂O at 1.4 Å"], "other_endings": [], "bonding": "shortest distance across 2.23 Å (Ag–O, the film's atom first); contacts within 1.17 times their covalent radii and 0.7 Å of both atoms' shortest: Ag–O 2.4 per nm² at 2.23–2.32 Å, Ag–N 4.8 per nm² at 2.31–2.49 Å, Ag–Ta 6.0 per nm² at 3.05–3.57 Å", "structure": {"cell_A": [[6.544, 0.0, 0.0], [-0.336, 12.689, 0.0], [0.0, 0.0, 43.2]], "symbols": "O N N Ta O Ta Ta O Ta N N O O N N Ta O Ta Ta O Ta N N O O N N Ta O Ta Ta O Ta N N O O N N Ta O Ta Ta O Ta N N O O N N Ta O Ta Ta O Ta N N O O N N Ta O Ta Ta O Ta N N O O N N Ta O Ta Ta O Ta N N O O N N Ta O Ta Ta O Ta N N O O N N Ta O Ta Ta O Ta N N O O N N Ta O Ta Ta O Ta N N O O N N Ta O Ta Ta O Ta N N O O N N Ta O Ta Ta O Ta N N O Ag Ag Ag Ag Ag Ag Ag Ag Ag Ag Ag Ag Ag Ag Ag Ag Ag Ag Ag Ag Ag Ag Ag Ag Ag Ag Ag Ag Ag Ag Ag Ag Ag Ag Ag Ag Ag Ag Ag Ag Ag Ag Ag Ag Ag Ag Ag Ag Ag Ag Ag Ag Ag Ag Ag Ag Ag Ag Ag Ag", "substrate_atoms": 144, "positions_from_the_learned_potential_A": [[4.09, 2.14, 6.78], [1.19, 1.32, 7.08], [5.75, 4.39, 7.12], [5.87, 2.36, 7.54], [5.66, 0.14, 7.53], [4.27, 5.79, 7.79], [0.93, 5.06, 8.09], [2.9, 4.21, 7.83], [2.66, 2.19, 8.12], [3.01, 0.14, 8.56], [0.81, 3.15, 8.8], [4.77, 2.34, 9.14], [3.97, 6.03, 9.72], [1.28, 5.36, 10.11], [2.56, 2.02, 10.29], [5.97, 6.26, 10.6], [5.7, 4.27, 10.81], [1.18, 3.4, 10.84], [4.4, 2.72, 11.07], [6.41, 1.86, 11.15], [2.67, 6.25, 11.34], [3.02, 4.14, 11.59], [4.26, 0.79, 11.82], [1.55, 0.07, 12.15], [0.88, 3.72, 12.83], [4.73, 3.01, 13.16], [2.52, 6.0, 13.39], [2.87, 3.9, 13.65], [2.6, 1.92, 13.88], [4.59, 1.08, 13.92], [1.28, 0.36, 14.12], [6.38, 5.86, 14.17], [6.11, 3.89, 14.4], [6.45, 1.78, 14.65], [4.24, 4.77, 14.88], [1.55, 4.06, 15.22], [4.32, 1.37, 15.89], [1.63, 0.65, 16.22], [5.96, 3.65, 16.45], [6.31, 1.54, 16.71], [2.6, 5.91, 16.94], [4.59, 5.07, 16.99], [1.28, 4.35, 17.19], [3.27, 3.51, 17.23], [3.0, 1.53, 17.46], [-0.09, 5.77, 17.72], [1.14, 2.42, 17.95], [4.99, 1.71, 18.28], [4.32, 5.36, 18.96], [1.62, 4.64, 19.3], [2.86, 1.28, 19.53], [6.3, 5.52, 19.76], [6.01, 3.56, 19.99], [1.47, 2.7, 20.02], [4.71, 2.01, 20.24], [0.16, 1.16, 20.31], [3.01, 5.5, 20.51], [3.32, 3.4, 20.81], [4.59, 0.06, 21.02], [5.0, 5.72, 21.39], [1.13, 3.06, 22.0], [5.05, 2.27, 22.34], [2.86, 5.26, 22.58], [3.19, 3.19, 22.91], [2.95, 1.18, 23.26], [4.93, 0.34, 23.02], [4.68, 5.97, 23.3], [0.17, 5.24, 23.54], [-0.07, 3.11, 23.55], [0.14, 1.03, 23.99], [4.64, 4.07, 24.08], [1.8, 3.29, 24.35], [0.65, 8.49, 6.78], [4.29, 7.66, 7.08], [2.31, 10.73, 7.12], [2.43, 8.7, 7.54], [2.22, 6.48, 7.53], [0.83, 12.13, 7.79], [4.04, 11.41, 8.09], [6.0, 10.56, 7.83], [5.76, 8.53, 8.12], [6.11, 6.49, 8.56], [3.91, 9.5, 8.8], [1.33, 8.69, 9.14], [0.53, 12.38, 9.72], [4.39, 11.71, 10.11], [5.67, 8.36, 10.29], [2.53, 12.61, 10.6], [2.26, 10.62, 10.81], [4.28, 9.74, 10.84], [0.96, 9.07, 11.07], [2.97, 8.21, 11.15], [5.77, 12.59, 11.34], [6.12, 10.48, 11.59], [0.82, 7.13, 11.82], [4.66, 6.42, 12.15], [3.98, 10.06, 12.83], [1.29, 9.35, 13.16], [5.63, 12.35, 13.39], [5.97, 10.24, 13.65], [5.7, 8.26, 13.88], [1.15, 7.42, 13.92], [4.39, 6.7, 14.12], [2.94, 12.21, 14.17], [2.67, 10.23, 14.4], [3.01, 8.12, 14.65], [0.8, 11.12, 14.88], [4.66, 10.41, 15.22], [0.88, 7.71, 15.89], [4.73, 7.0, 16.22], [2.52, 9.99, 16.45], [2.87, 7.89, 16.71], [5.7, 12.25, 16.94], [1.15, 11.41, 16.99], [4.39, 10.69, 17.19], [-0.17, 9.85, 17.23], [6.11, 7.88, 17.46], [3.01, 12.11, 17.72], [4.24, 8.76, 17.95], [1.55, 8.05, 18.28], [0.88, 11.7, 18.96], [4.72, 10.99, 19.3], [5.96, 7.63, 19.53], [2.86, 11.86, 19.76], [2.57, 9.9, 19.98], [4.58, 9.04, 20.02], [1.27, 8.35, 20.24], [3.27, 7.5, 20.31], [6.11, 11.85, 20.51], [-0.12, 9.75, 20.8], [1.15, 6.4, 21.03], [1.56, 12.08, 21.4], [4.23, 9.41, 21.98], [1.62, 8.62, 22.34], [5.97, 11.61, 22.57], [-0.24, 9.54, 22.9], [6.05, 7.53, 23.22], [1.49, 6.69, 23.02], [1.25, 12.31, 23.31], [3.29, 11.58, 23.51], [3.05, 9.45, 23.54], [3.25, 7.38, 23.96], [1.21, 10.42, 24.07], [4.92, 9.63, 24.32], [2.44, 8.88, 36.42], [0.49, 8.25, 34.41], [2.44, 8.89, 32.36], [0.5, 8.24, 30.32], [2.42, 8.88, 28.29], [0.49, 8.23, 26.25], [3.68, 11.42, 36.42], [1.74, 10.79, 34.41], [3.69, 11.42, 32.36], [1.74, 10.79, 30.34], [3.65, 11.45, 28.3], [1.71, 10.8, 26.27], [-0.21, 10.15, 36.42], [4.39, 9.52, 34.41], [-0.21, 10.16, 32.36], [4.39, 9.52, 30.32], [-0.19, 10.16, 28.31], [4.36, 9.56, 26.44], [2.61, 2.54, 36.42], [0.66, 1.9, 34.41], [2.61, 2.54, 32.36], [0.67, 1.91, 30.31], [2.62, 2.54, 28.24], [0.72, 1.82, 26.23], [5.26, 1.27, 36.42], [3.31, 0.64, 34.41], [5.26, 1.27, 32.36], [3.32, 0.65, 30.32], [5.26, 1.3, 28.24], [3.36, 0.61, 26.24], [1.37, 0.0, 36.42], [5.63, 12.05, 34.41], [1.37, 0.0, 32.36], [5.62, 12.07, 30.32], [1.37, 0.0, 28.28], [5.61, 12.07, 26.25], [3.85, 5.08, 36.42], [1.9, 4.44, 34.41], [3.85, 5.08, 32.36], [1.91, 4.44, 30.31], [3.83, 5.09, 28.24], [1.88, 4.48, 26.28], [-0.04, 3.81, 36.42], [4.56, 3.17, 34.41], [-0.04, 3.81, 32.36], [4.55, 3.19, 30.31], [-0.03, 3.79, 28.26], [4.6, 3.17, 26.22], [5.09, 7.62, 36.42], [3.15, 6.98, 34.41], [5.1, 7.62, 32.36], [3.15, 6.98, 30.33], [5.09, 7.6, 28.29], [3.13, 7.01, 26.18], [1.2, 6.35, 36.42], [5.8, 5.71, 34.41], [1.2, 6.35, 32.36], [5.81, 5.7, 30.3], [1.23, 6.34, 28.25], [5.79, 5.74, 26.28]], "relaxed_positions_A": [[4.09, 2.14, 6.78], [1.19, 1.32, 7.08], [5.75, 4.39, 7.12], [5.87, 2.36, 7.54], [5.66, 0.14, 7.53], [4.27, 5.79, 7.79], [0.93, 5.06, 8.09], [2.9, 4.21, 7.83], [2.66, 2.19, 8.12], [3.01, 0.14, 8.56], [0.81, 3.15, 8.8], [4.77, 2.34, 9.14], [3.97, 6.03, 9.72], [1.28, 5.36, 10.11], [2.56, 2.02, 10.29], [5.97, 6.26, 10.6], [5.7, 4.27, 10.81], [1.18, 3.4, 10.84], [4.4, 2.72, 11.07], [6.41, 1.86, 11.15], [2.67, 6.25, 11.34], [3.02, 4.14, 11.59], [4.26, 0.79, 11.82], [1.55, 0.07, 12.15], [0.88, 3.72, 12.83], [4.73, 3.01, 13.16], [2.52, 6.0, 13.39], [2.87, 3.9, 13.65], [2.6, 1.92, 13.88], [4.59, 1.08, 13.92], [1.28, 0.36, 14.12], [6.38, 5.86, 14.17], [6.11, 3.89, 14.4], [6.45, 1.78, 14.65], [4.24, 4.77, 14.88], [1.55, 4.06, 15.22], [4.32, 1.37, 15.89], [1.63, 0.65, 16.22], [5.96, 3.65, 16.45], [6.31, 1.54, 16.71], [2.6, 5.91, 16.94], [4.59, 5.07, 16.99], [1.28, 4.35, 17.19], [3.27, 3.51, 17.23], [3.0, 1.53, 17.46], [-0.09, 5.77, 17.72], [1.14, 2.42, 17.95], [4.99, 1.71, 18.28], [4.32, 5.36, 18.96], [1.63, 4.65, 19.29], [2.86, 1.29, 19.52], [6.3, 5.53, 19.77], [6.02, 3.56, 19.98], [1.48, 2.71, 20.04], [4.71, 2.01, 20.26], [0.17, 1.16, 20.29], [3.01, 5.51, 20.52], [3.33, 3.41, 20.79], [4.59, 0.06, 21.03], [5.0, 5.72, 21.38], [1.15, 3.04, 21.98], [5.07, 2.27, 22.34], [2.86, 5.26, 22.57], [3.18, 3.2, 22.91], [2.96, 1.18, 23.2], [4.93, 0.34, 23.05], [4.69, 5.97, 23.33], [0.19, 5.22, 23.51], [-0.07, 3.11, 23.57], [0.16, 1.03, 23.94], [4.64, 4.07, 24.06], [1.83, 3.28, 24.32], [0.65, 8.49, 6.78], [4.29, 7.66, 7.08], [2.31, 10.73, 7.12], [2.43, 8.7, 7.54], [2.22, 6.48, 7.53], [0.83, 12.13, 7.79], [4.04, 11.41, 8.09], [6.0, 10.56, 7.83], [5.76, 8.53, 8.12], [6.11, 6.49, 8.56], [3.91, 9.5, 8.8], [1.33, 8.69, 9.14], [0.53, 12.38, 9.72], [4.39, 11.71, 10.11], [5.67, 8.36, 10.29], [2.53, 12.61, 10.6], [2.26, 10.62, 10.81], [4.28, 9.74, 10.84], [0.96, 9.07, 11.07], [2.97, 8.21, 11.15], [5.77, 12.59, 11.34], [6.12, 10.48, 11.59], [0.82, 7.13, 11.82], [4.66, 6.42, 12.15], [3.98, 10.06, 12.83], [1.29, 9.35, 13.16], [5.63, 12.35, 13.39], [5.97, 10.24, 13.65], [5.7, 8.26, 13.88], [1.15, 7.42, 13.92], [4.39, 6.7, 14.12], [2.94, 12.21, 14.17], [2.67, 10.23, 14.4], [3.01, 8.12, 14.65], [0.8, 11.12, 14.88], [4.66, 10.41, 15.22], [0.88, 7.71, 15.89], [4.73, 7.0, 16.22], [2.52, 9.99, 16.45], [2.87, 7.89, 16.71], [5.7, 12.25, 16.94], [1.15, 11.41, 16.99], [4.39, 10.69, 17.19], [-0.17, 9.85, 17.23], [6.11, 7.88, 17.46], [3.01, 12.11, 17.72], [4.24, 8.76, 17.95], [1.55, 8.05, 18.28], [0.88, 11.7, 18.96], [4.73, 11.0, 19.28], [5.96, 7.63, 19.52], [2.87, 11.88, 19.77], [2.58, 9.91, 19.98], [4.58, 9.06, 20.03], [1.27, 8.36, 20.26], [3.27, 7.5, 20.29], [6.11, 11.86, 20.52], [-0.11, 9.76, 20.78], [1.15, 6.4, 21.02], [1.56, 12.08, 21.37], [4.25, 9.38, 21.97], [1.62, 8.63, 22.33], [5.96, 11.61, 22.56], [-0.25, 9.55, 22.9], [6.06, 7.52, 23.18], [1.48, 6.69, 23.03], [1.26, 12.31, 23.32], [3.29, 11.55, 23.46], [3.04, 9.46, 23.56], [3.24, 7.38, 23.92], [1.21, 10.42, 24.05], [4.93, 9.62, 24.29], [2.43, 8.88, 36.45], [0.48, 8.25, 34.44], [2.44, 8.89, 32.39], [0.49, 8.24, 30.35], [2.42, 8.89, 28.31], [0.51, 8.21, 26.31], [3.67, 11.42, 36.45], [1.73, 10.79, 34.44], [3.68, 11.42, 32.39], [1.72, 10.8, 30.36], [3.65, 11.45, 28.32], [1.68, 10.79, 26.27], [-0.22, 10.15, 36.45], [4.38, 9.52, 34.44], [-0.22, 10.16, 32.39], [4.38, 9.52, 30.35], [-0.22, 10.17, 28.33], [4.34, 9.55, 26.43], [2.6, 2.54, 36.45], [0.65, 1.9, 34.44], [2.6, 2.54, 32.39], [0.66, 1.9, 30.34], [2.62, 2.53, 28.26], [0.67, 1.84, 26.24], [5.25, 1.27, 36.45], [3.3, 0.64, 34.44], [5.25, 1.27, 32.39], [3.31, 0.65, 30.35], [5.24, 1.29, 28.28], [3.33, 0.61, 26.23], [1.36, 0.0, 36.45], [5.62, 12.05, 34.44], [1.36, 0.0, 32.39], [5.61, 12.08, 30.34], [1.36, 0.01, 28.28], [5.58, 12.07, 26.27], [3.84, 5.08, 36.45], [1.89, 4.44, 34.44], [3.84, 5.08, 32.39], [1.9, 4.44, 30.34], [3.84, 5.08, 28.26], [1.87, 4.48, 26.3], [-0.05, 3.81, 36.45], [4.55, 3.17, 34.44], [-0.05, 3.81, 32.39], [4.55, 3.19, 30.34], [-0.03, 3.79, 28.28], [4.64, 3.16, 26.23], [5.08, 7.62, 36.45], [3.14, 6.98, 34.44], [5.09, 7.62, 32.39], [3.14, 6.98, 30.35], [5.08, 7.6, 28.32], [3.14, 6.98, 26.19], [1.19, 6.35, 36.45], [5.79, 5.71, 34.44], [1.19, 6.35, 32.39], [5.8, 5.7, 30.33], [1.22, 6.34, 28.29], [5.78, 5.76, 26.29]], "largest_force_eV_per_A": 0.029}, "notes_on_the_results": {"warnings": ["The Fermi level has reached r²SCAN's own conduction band, whose carriers hold it back, so the barriers are less sure. The edges are read just behind the relaxed atoms."]}, "run_times": ["structure search with the learned potential PET-MAD and D3 (204 atoms): 272 s on 16 vCPUs (Intel Xeon).", "r²SCAN+rVV10 potentials and edges of a bulk crystal in our DFT code (12 atoms): 6 s on 16 vCPUs (AMD EPYC).", "HSE06 band edges of a bulk crystal in our DFT code (12 atoms): 8 s on 16 vCPUs (AMD EPYC).", "r²SCAN+rVV10 relaxation of a slab in our DFT code, 3 runs (60 to 204 atoms): 44 to 806 s each on 16 vCPUs (AMD EPYC, Intel Xeon).", "r²SCAN+rVV10 single point of a slab in our DFT code (204 atoms): 408 s on 60 vCPUs (Intel Xeon).", "r²SCAN+rVV10 single point of a slab in our DFT code, 2 runs (60 to 144 atoms): 69 to 129 s each on 16 vCPUs (AMD EPYC)."]}